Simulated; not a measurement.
{"formula": "Cu3Co3Te8", "space_group": "R-3m", "property": "orbital make-up of the electronic states", "method": {"name": "r²SCAN, with Löwdin's projections of the states", "program": "our DFT code", "known_error": "In our tests on 61 crystals, our DFT code and VASP agreed within 0.05 eV on a centre and 1 point on a share nine times in ten, but another choice of orbitals often changes a share by 10 to 60% of itself, and typically moves a centre by 0.1 eV, or by 0.3 for an early metal's d and 0.7 for a metal's p."}, "notes": ["Our DFT code projects the states on free atoms' orbitals, made orthogonal by Löwdin's method, and our own script averages over energy, so counts and shares are approximate.", "A shell's centre is the mean energy of the middle 80% of its filled states, over all its element's atoms, and its marks are the means around their 10% and 90% points. Its count includes its share of the bonds, so a formally empty shell has one too.", "Energies are from the Fermi level, and states are counted down to −12 eV, or −17 for Te 5s and Te 5p. A shell may have gaps between its marks, so its centre is a mean and needn't be a level. Weight in a distant band can pull a mark far out, and the centre too.", "Densities of states are of both spins, and are converged to about 5%, except beside narrow peaks and in dips. Those at the Fermi level are averaged over about 0.1 eV, so beside a steep edge they take in its tail.", "The rest of the states lies in shells that aren't named, such as most elements' outer s, or in no orbital, as between the atoms. Most metals' empty p shells aren't projected on, so their neighbours' counts and shares take in part of that weight.", "These states are calculated without spin–orbit coupling, which would split Te 5p."], "values": {"filled_shells": {"Cu 3d": {"electrons_per_atom": 9.7, "centre_eV": -3.18, "lower_mark_eV": -4.3, "upper_mark_eV": -2.0}, "Co 3d": {"electrons_per_atom": 8.0, "centre_eV": -1.82, "lower_mark_eV": -3.6, "upper_mark_eV": -0.9}, "Te 5s": {"electrons_per_atom": 1.8, "centre_eV": -11.76, "lower_mark_eV": -13.0, "upper_mark_eV": -8.2}, "Te 5p": {"electrons_per_atom": 4.3, "centre_eV": -3.51, "lower_mark_eV": -5.8, "upper_mark_eV": -0.9}}, "states_at_the_fermi_level_per_eV_per_atom": 0.4, "mean_states_per_eV_per_atom_in_ranges_from_the_fermi_level": {"−1.5 to 0 eV": 0.92, "−0.3 to 0 eV": 0.53, "0 to 0.3 eV": 0.36, "0 to 1.5 eV": 0.5}, "shares_at_the_fermi_level_percent": {"Te 5p": 62, "Co 3d": 20, "Cu 3d": 10, "Te 5s": 2, "the rest": 5}, "states_at_the_fermi_level_per_eV_per_atom_of_its_element": {"Cu 3d": 0.19, "Co 3d": 0.37, "Te 5s": 0.014, "Te 5p": 0.43}}, "structure": {"cell": {"a": 7.581, "c": 18.922}, "sites": [["Cu", "3a", 0, 0, 0], ["Cu", "6c", 0, 0, 0.374], ["Co", "9d", 0.5, 0, 0.5], ["Te", "6c", 0, 0, 0.2379], ["Te", "18h", 0.1538, 0.8462, 0.091]], "relaxed_in": "r²SCAN", "starting_structure": "a guess, made by putting other elements into a known structure and scaling its cell"}, "ground_state": {"method": "r²SCAN", "program": "our DFT code", "energy_above_hull_meV_per_atom": 28, "magnetic_order": "none"}, "notes_on_the_results": {"notes": ["Within 1.5 eV of the Fermi level the density of states, per eV and atom and averaged over about 0.1 eV, is highest (2.46) at −1.35 eV. It stays above half of that from −1.58 to −1.12 eV, which reaches beyond those 1.5 eV. Within 1.5 eV of the Fermi level it is lowest (0.29) at −0.65 eV."]}, "run_times": {"this_property": ["Our DFT code, r²SCAN single point with density of states (14 atoms, 6×6×6 k-mesh, 11×11×11 k-mesh for the density of states): 95 s on 16 vCPUs (Intel Xeon)."]}}